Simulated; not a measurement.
{"property": "cleavage with guests", "host": "Co", "host_structure": "hcp", "plane": "(0 0 0 1)", "guest": "N between sites", "coverage": "4.78 per nm², which is 1 in 4 of the plane's own cells", "series": ["The cleavage of hcp Co on (0 0 0 1), with guests between sites, 1 in 4 cells", "The cleavage of hcp Co on (0 0 0 1), with N between sites"], "definition": "The guests lie in an ordered sheet at the cut. The work of separation is the energy to part the crystal at a cut, per unit area, and so is the sum of the two new faces' energies. The rigid one moves the two sides apart with no atom relaxed, and the traction is its slope with the opening. The relaxed work's change for each guest is the guest's energy on the new face less that in the crystal, which is the segregation energy in Rice and Wang's theory of embrittlement. A negative one weakens the crystal. The number of guests is fixed, as in a fast fracture, and every cell is neutral. The relaxed work takes them from their lowest form in the crystal to their lowest on a face, and the rigid one parts the crystal as it has relaxed around them. The rigid values are those of one cut. The cut one layer further along, or one that leaves the guests on the other half, can be weaker. Other defects of the same atoms in the crystal, such as a guest on a host atom's site, with that atom pushed out, weren't searched, and may be lower. The z axis is the plane's normal, so a slab's upper face is (0 0 0 1).", "method": "PBEsol in VASP 6.6.1 (a patched build), on 32 sites that are 15.9 Å thick, in a cell of 4.91 × 4.91 Å at 60°, with about 12.5 Å of vacuum once they're apart. The learned potential PET-OMat ranked the plane's cuts, of which PBEsol's lowest was taken, and searched the clean faces for a reconstruction in this cell. It then relaxed the guest from a grid over the faces and from just under them, and from the crystal's empty spheres near the cut, in 137 relaxations. PBEsol relaxed the lowest forms, and every value and structure here is DFT's. In the crystal the plane's lattice and the cell's lean were held, and its height relaxed on the coarser mesh, so the traction at no opening isn't quite zero. The guest was given no moment of its own in its relaxations. Proposed forms in which a layer peels off, or a whole dense plane of a clean face slides onto other sites, were left out, since in a metastable crystal they begin another phase. The slab's middle, with 8 of its atoms, was held as in the crystal. The rest was relaxed on 36 k-points, and the energy is on 81 k-points, with Methfessel–Paxton smearing of 0.16 eV and, where its faces differ, a dipole correction. A relaxation had that only if the slab has a gap and its two vacuum levels differ by over 1 eV. The closed cell has the same points in the plane, and its cut was opened by lengthening its third vector, with fewer points along that as it opens, which can move the curve's tail by up to 3% of the work. All values are from plane waves to 600 eV and the PAW datasets Co_sv_GW and N_GW_new. Stresses were corrected for the basis's Pulay stress. The runs had collinear spin, from a ferromagnetic start. r²SCAN, RPBE and r²SCAN+rVV10 repeated the key energies, and the traction at PBEsol's peak, as single points on its structures, strained to their own lattices, but for r²SCAN+rVV10, which is on r²SCAN's. The other functionals had the starting moments of PBEsol's magnetic states, and tried no others. Bader's charges are from critic2. Neighbours are listed out to 2.98 Å, or to 1.22 times the nearest one's distance if that is more, and gaps are those on the k-mesh. There is no spin–orbit coupling, zero-point motion or temperature.", "known_errors": "Values of this sort haven't been checked against measurements. In a few tests, a finer k-mesh, a thicker slab or single points in a second code, our DFT code, moved a guest's change in the relaxed work by about 0.01 eV, or under 1% of its cell's work. A harder search of 9 random cases moved none by over 0.01 eV. Those forms are included, but a face, or a guest on a site, may have a lower one too. The changes in the rigid work and the traction depend far more on the guest's form, and on how it lies to the cut: with N in AlN, two equally low forms give the first as 0.0 and −1.0 eV. r²SCAN overstates ferromagnetic metals' moments, so PBEsol is the main method here.", "change_in_the_relaxed_work_eV_per_guest": {"PBEsol": -0.98, "r2SCAN": -0.74, "RPBE": -1.05, "r2SCAN+rVV10": -0.71}, "agreement_on_that_change": "The methods agree on the sign. They span 0.34 eV, or 39% of their mean size.", "change_in_the_relaxed_work_percent": {"PBEsol": -14.9, "r2SCAN": -12.9, "RPBE": -20.1, "r2SCAN+rVV10": -10.6}, "change_in_the_rigid_work_eV_per_guest": {"PBEsol": -0.55, "r2SCAN": -0.58, "RPBE": -0.64, "r2SCAN+rVV10": -0.54}, "change_in_the_peak_traction_percent": {"PBEsol": 6.4, "r2SCAN": -5.0, "RPBE": 3.5, "r2SCAN+rVV10": -4.5}, "agreement_on_the_traction's_change": "The methods disagree on the sign. They span 11.4 percentage points, or 235% of their mean size.", "relaxed_work_of_separation_J_per_m2": {"with_guests": {"PBEsol": 4.31, "r2SCAN": 3.82, "RPBE": 3.03, "r2SCAN+rVV10": 4.53}, "clean": {"PBEsol": 5.07, "r2SCAN": 4.38, "RPBE": 3.8, "r2SCAN+rVV10": 5.07}}, "peak_traction_GPa": {"with_guests": {"PBEsol": 38.6, "r2SCAN": 33.0, "RPBE": 29.9, "r2SCAN+rVV10": 35.2}, "clean": {"PBEsol": 36.3, "r2SCAN": 34.7, "RPBE": 28.9, "r2SCAN+rVV10": 36.9}}, "cut": {"bonds_broken_in_the_cell": "12 Co–Co of 2.44 Å", "outermost_atoms": "4 Co on both faces", "gap_between_its_atomic_planes_ang": 1.98}, "perfect_crystal_PBEsol": {"space_group": "P6_3/mmc (194)", "conventional_cell_to_which_the_indices_refer": {"a_ang": 2.457, "c_ang": 3.969, "gamma": 120.0}, "atoms": [{"element": "Co", "neighbours_ang": "6 Co at 2.439, 6 Co at 2.457", "bader_charge_e": 0.0, "moment_muB": 1.64}]}, "guest_in_the_crystal_PBEsol": {"distance_from_the_cut's_middle_ang": 0.0, "neighbours_ang": "6 Co at 1.824", "bader_charge_e": -1.12, "moment_muB": -0.01, "expansion_along_the_normal_on_the_coarser_mesh_ang": 0.19, "that_on_the_finer_mesh_estimated_from_its_remaining_stress_ang": 0.16, "starts_on_the_coarser_mesh": [{"start": "one of the search's", "ended": "as the one given"}, {"start": "a shake of the best", "energy_eV": 0.0}], "structure": {"cell_ang": [[4.915, 0.0, 0.0], [2.457, 4.256, 0.0], [0.0, 0.0, 16.068]], "atoms_ang": ["Co -1.262 -0.753 1.060", "Co -1.220 0.696 3.056", "Co -1.216 -0.726 5.040", "Co -1.215 0.693 7.030", "Co -1.215 -0.725 9.006", "Co -1.216 0.694 10.997", "Co -1.220 -0.728 12.980", "Co -1.262 0.721 14.977", "Co 0.013 1.457 1.060", "Co 0.013 2.821 3.072", "Co 0.013 1.404 5.040", "Co 0.013 2.821 7.028", "Co 0.013 1.403 9.006", "Co 0.013 2.821 11.007", "Co 0.013 1.408 12.980", "Co 0.013 2.821 14.976", "Co 1.289 -0.753 1.060", "Co 1.246 0.696 3.056", "Co 1.243 -0.726 5.040", "Co 1.242 0.693 7.030", "Co 1.242 -0.725 9.006", "Co 1.243 0.694 10.997", "Co 1.246 -0.728 12.980", "Co 1.289 0.721 14.977", "Co 2.471 1.403 1.060", "Co 2.471 2.816 3.056", "Co 2.471 1.403 5.029", "Co 2.471 2.822 7.030", "Co 2.471 1.403 9.009", "Co 2.471 2.820 10.997", "Co 2.471 1.403 12.964", "Co 2.471 2.767 14.977", "N 0.013 -0.016 16.052"]}}, "guest_on_a_face_PBEsol": {"face": "upper", "height_over_the_host's_outermost_atom_ang": 0.96, "neighbours_ang": "3 Co at 1.747, 1 Co at 2.971", "bader_charge_e": -0.82, "moment_muB": -0.07, "work_function_eV": {"upper_face": 5.58, "lower_face": 5.14}, "moment_muB_per_cell": 49.17, "starts_on_the_coarser_mesh": [{"start": "one of the search's", "ended": "as the one given"}, {"start": "one of the search's", "energy_eV": 0.23, "face": "upper", "height_over_the_host's_outermost_atom_ang": 1.0, "neighbours_ang": "3 Co at 1.755", "moment_muB": -0.04}, {"start": "a shake of the best", "energy_eV": 0.0}], "structure": {"cell_ang": [[4.915, 0.0, 0.0], [2.457, 4.256, 0.0], [0.0, 0.0, 26.4]], "atoms_ang": ["Co -1.228 -0.710 6.295", "Co -1.228 0.709 8.224", "Co -1.229 -0.709 10.234", "Co -1.228 0.709 12.203", "Co -1.228 -0.710 14.188", "Co -1.231 0.707 16.165", "Co -1.225 -0.712 18.167", "Co -1.262 0.690 20.131", "Co 0.000 1.418 6.294", "Co 0.000 2.837 8.224", "Co 0.000 1.418 10.240", "Co 0.000 2.837 12.203", "Co 0.000 1.418 14.188", "Co 0.000 2.840 16.165", "Co 0.000 1.418 18.122", "Co 0.000 2.876 20.131", "Co 1.229 -0.710 6.295", "Co 1.229 0.709 8.224", "Co 1.230 -0.709 10.234", "Co 1.229 0.709 12.203", "Co 1.229 -0.710 14.188", "Co 1.232 0.707 16.165", "Co 1.226 -0.712 18.167", "Co 1.263 0.690 20.131", "Co 2.458 1.418 6.295", "Co 2.458 2.837 8.223", "Co 2.458 1.418 10.234", "Co 2.458 2.837 12.203", "Co 2.458 1.418 14.188", "Co 2.458 2.837 16.166", "Co 2.458 1.422 18.167", "Co 2.458 2.837 20.065", "N 0.000 1.418 21.094"]}}, "clean_slab_PBEsol": {"work_function_eV": 5.13, "moment_muB_per_cell": 51.3, "largest_move_from_the_crystal's_sites_ang": 0.04}, "rigid_opening_with_guests_PBEsol": {"columns": ["opening_ang", "energy_J_per_m2", "traction_GPa", "largest_moment_muB"], "rows": ["0 | 0.0 | 0.83 | 1.79", "0.25 | 0.485 | 31.8 | 1.8", "0.45 | 1.212 | 38.6 | 1.81", "0.49 | 1.366 | 38.6 | 1.81", "0.65 | 1.978 | 36.7 | 1.82", "0.9 | 2.816 | 29.9 | 1.83", "1.4 | 3.907 | 14.7 | 1.85", "2.2 | 4.533 | 3.4 | 1.86", "apart | 4.722 | – | 1.86"]}, "rigid_opening_clean_PBEsol": {"columns": ["opening_ang", "energy_J_per_m2", "traction_GPa", "largest_moment_muB"], "rows": ["0 | 0.0 | -0.28 | 1.64", "0.25 | 0.416 | 28.7 | 1.7", "0.45 | 1.076 | 35.7 | 1.74", "0.54 | 1.403 | 36.3 | 1.75", "0.65 | 1.801 | 35.6 | 1.76", "0.9 | 2.638 | 30.7 | 1.77", "1.4 | 3.866 | 18.5 | 1.77", "2.2 | 4.782 | 6.15 | 1.76", "apart | 5.146 | – | 1.75"]}, "run_times": ["PBEsol relaxation of the crystal, in VASP (2 atoms): 621 s on 16 vCPUs (AMD EPYC).", "a search of cuts and their faces on the learned potential PET-OMat (8 atoms): 59 s on 16 vCPUs (Intel Xeon).", "PBEsol relaxation of a slab, in VASP (8 atoms): 302 s on 16 vCPUs (AMD EPYC).", "PBEsol relaxation of a slab, from a shake, in VASP (8 atoms): 1,439 s on 16 vCPUs (AMD EPYC).", "a search of faces in a wider cell on the learned potential PET-OMat (32 atoms): 174 s on 16 vCPUs (AMD EPYC).", "PBEsol relaxation of a slab, in VASP, 3 runs (32 to 33 atoms): 1,550 to 4,863 s each on 32 vCPUs (AMD EPYC, Intel Xeon).", "PBEsol relaxation of a slab, from a shake, in VASP, 2 runs (32 to 33 atoms): 9,132 to 11,668 s each on 32 vCPUs (AMD EPYC).", "a search of a guest's sites on the learned potential PET-OMat (32 atoms): 35 s on 16 vCPUs (AMD EPYC).", "PBEsol single point of the closed cell, in VASP, 3 runs (32 to 33 atoms): 987 to 2,649 s each on 32 vCPUs (AMD EPYC, Intel Xeon).", "PBEsol single point of a slab, in VASP, 4 runs (32 to 33 atoms): 1,635 to 3,141 s each on 32 vCPUs (AMD EPYC).", "PBEsol single point of a partly opened cut, in VASP, 14 runs (32 to 33 atoms): 1,065 to 2,535 s each on 32 vCPUs (AMD EPYC, Intel Xeon).", "r²SCAN relaxation of the crystal, in VASP (2 atoms): 538 s on 16 vCPUs (AMD EPYC).", "r²SCAN single point of the closed cell, in VASP, 2 runs (32 to 33 atoms): 1,432 to 3,416 s each on 32 vCPUs (AMD EPYC).", "r²SCAN single point of a slab, in VASP, 4 runs (32 to 33 atoms): 1,884 to 5,303 s each on 32 vCPUs (AMD EPYC, Intel Xeon).", "r²SCAN single point of a partly opened cut, in VASP, 2 runs (32 to 33 atoms): 2,935 to 3,328 s each on 32 vCPUs (AMD EPYC).", "RPBE relaxation of the crystal, in VASP (2 atoms): 219 s on 16 vCPUs (AMD EPYC).", "RPBE single point of the closed cell, in VASP, 2 runs (32 to 33 atoms): 1,320 to 1,960 s each on 32 vCPUs (AMD EPYC, Intel Xeon).", "RPBE single point of a slab, in VASP, 4 runs (32 to 33 atoms): 1,266 to 3,042 s each on 32 vCPUs (AMD EPYC, Intel Xeon).", "RPBE single point of a partly opened cut, in VASP, 2 runs (32 to 33 atoms): 1,412 to 2,375 s each on 32 vCPUs (AMD EPYC, Intel Xeon).", "r²SCAN+rVV10 single point of the closed cell, in VASP, 2 runs (32 to 33 atoms): 2,152 to 3,118 s each on 32 vCPUs (AMD EPYC, Intel Xeon).", "r²SCAN+rVV10 single point of a slab, in VASP, 4 runs (32 to 33 atoms): 2,270 to 4,853 s each on 32 vCPUs (AMD EPYC, Intel Xeon).", "r²SCAN+rVV10 single point of a partly opened cut, in VASP, 2 runs (32 to 33 atoms): 3,358 to 4,398 s each on 32 vCPUs (AMD EPYC, Intel Xeon).", "a search of a guest's sites under the faces on the learned potential PET-OMat (32 atoms): 16 s on 16 vCPUs (AMD EPYC).", "a search of a guest's sites in the crystal on the learned potential PET-OMat (32 atoms): 133 s on 16 vCPUs (Intel Xeon).", "PBEsol relaxation of the crystal with its guest, in VASP (33 atoms): 2,608 s on 32 vCPUs (AMD EPYC).", "PBEsol relaxation of the crystal with its guest, from a shake, in VASP (33 atoms): 13,423 s on 32 vCPUs (AMD EPYC)."]}